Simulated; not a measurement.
{"material": "P-3m1 ZrS₂(0001) on Pnma Sr₂Si(001)", "family": "junctions of semiconductors and insulators", "design": {"substrate": "Sr2Si", "film": "ZrS2", "fit": 1}, "method": "One abrupt interface between two stoichiometric slabs in vacuum, at 0 K, with the film strained to the substrate. Indices are on the axes of each space group's standard setting. Each crystal was relaxed beforehand in r²SCAN+rVV10 in VASP. The learned potential PET-MAD ranked its faces and endings, and with D3 chose the arrangement, and but for magnetic metals and some other magnets set the film's thinning and inner displacements and each slab's far face, which DFT holds as they are. r²SCAN+rVV10 in our DFT code (PAW, 480 eV, dipole correction) relaxed up to 6 Å on each side of the interface, and the same atoms of each slab alone, for up to three pairs of endings. The values are those of the pair with the highest work of separation less the cost of its two cuts, which is the potential's less what the bare slabs gain in DFT. Band edges are those of the unstrained bulk crystals in HSE06, plus any spin–orbit shift from r²SCAN in VASP, lined up by the atoms' potentials in each slab's middle, and followed to the interface along any field there.", "check_against_measurements": {"summary": "The valence offsets were compared with published measurements on 103 pairs, whatever face was measured, and the conduction offsets on 40, many of them derived from measured gaps. They were 0.91 and 0.93 eV off (root mean square). Half of the valence offsets were within 0.38 eV, but 19 missed by over 1 eV, and the worst by 3.9 eV. Sorted afterwards, those with a face that is said to be made neutral by a partly filled plane, or with a warning of a field, did no better than predicting no change, and those with a gap of over 6 eV were about 1.2 eV off. The work and the dipole are unchecked. About a fifth of the library was added after this comparison: most of its magnets, ordered alloys and semimetals, every crystal of over 24 atoms, and those with Pr, Nd or a noble gas.", "properties": {"valence offset": {"bar": "missed, with a mean error in a change of 0.92 eV, against a bar of 0.35 and 1.76 for predicting no change", "least_change_taken_as_resolved": "0.95 eV"}, "conduction offset": {"bar": "missed, with a mean error in a change of 0.70 eV, against a bar of 0.35 and 1.42 for predicting no change", "least_change_taken_as_resolved": "0.95 eV"}}}, "warnings": ["Nothing tests how far the two crystals would react in time, or whether this interface could be grown. Other faces, endings or oxygen contents can give very different values."], "caution": "Some of these results are doubtful; see the notes after them.", "substrate": {"formula": "Sr2Si", "space_group": "Pnma", "lattice_lengths_A": [8.091, 5.12, 9.56], "face": "(001)", "cells_in_the_ending": 1, "outer_planes_before_relaxing": "Sr, SrSi at 0.8 Å, SrSi at 2.5 Å", "on_the_relaxed_bare_face": "each element's outermost atom lies at a depth of 0.0 Å for Sr and 0.8 Å for Si", "hse06_gap_eV": 0.79, "r2scan_rvv10_gap_without_spin_orbit_coupling_eV": 0.59, "spin_orbit_coupling_included": true, "bare_ionisation_energy_eV": 2.72, "bare_electron_affinity_eV": 1.93}, "film": {"formula": "ZrS2", "space_group": "P-3m1", "lattice_lengths_A": [3.678, 3.678, 5.856], "face": "(0001)", "cells_in_the_ending": 1, "outer_planes_before_relaxing": "S, Zr at 1.4 Å, S at 2.9 Å", "on_the_relaxed_bare_face": "each element's outermost atom lies at a depth of 0.0 Å for S and 1.5 Å for Zr", "note": "The lattice lengths are the unstrained crystal's, and the bare levels the strained film's.", "hse06_gap_eV": 1.67, "r2scan_rvv10_gap_without_spin_orbit_coupling_eV": 1.17, "spin_orbit_coupling_included": true, "bare_ionisation_energy_eV": 6.8, "bare_electron_affinity_eV": 5.13}, "fit": "11 cells of ZrS₂(0001) on 3 of Sr₂Si(001), with [5-4-10] along [1-10], in 124.3 Å² and 222 atoms; the film is strained by +0.8% and −4.3% in the plane and +1.9% along its normal", "values": {"valence_offset_eV": -1.08, "conduction_offset_eV": -0.2, "work_of_separation_J_per_m2": 1.13, "shortest_distance_across_A": 2.83, "interface_dipole_eV": 2.99, "alignment": "staggered (type II), with the lower conduction edge in ZrS₂ and the higher valence edge in Sr₂Si"}, "standard_errors": {}, "definitions": {"valence_offset_eV": "The film's valence edge less the substrate's.", "conduction_offset_eV": "The film's conduction edge less the substrate's.", "work_of_separation_J_per_m2": "The energy to part the interface into two relaxed slabs, with the film still strained.", "shortest_distance_across_A": "The shortest distance between an atom of the substrate and one of the film.", "interface_dipole_eV": "How far joining raises the film's levels against the substrate's, from where a common vacuum level puts them."}, "search": ["the learned potential PET-MAD, with D3's dispersion, relaxed 32 placings, and has a work of separation of 1.30 J/m² for this one", "Sr₂Si ends, before relaxing and in one cell of its face, in Sr, SrSi at 0.8 Å, SrSi at 2.5 Å", "ZrS₂ ends, before relaxing and in one cell of its face, in S, Zr at 1.4 Å, S at 2.9 Å"], "other_endings": [], "bonding": "shortest distance across 2.83 Å (S–Sr, the film's atom first); contacts within 1.17 times their covalent radii and 0.7 Å of both atoms' shortest: S–Sr 12.1 per nm² at 2.83–3.46 Å", "structure": {"cell_A": [[5.12, 8.091, 0.0], [-10.241, 8.091, 0.0], [0.0, 0.0, 60.48]], "symbols": "Sr Si Sr Sr Si Sr Sr Si Sr Sr Si Sr Sr Si Sr Sr Si Sr Sr Si Sr Sr Si Sr Sr Si Sr Sr Si Sr Sr Si Sr Sr Si Sr Sr Si Sr Sr Si Sr Sr Si Sr Sr Si Sr Sr Si Sr Sr Si Sr Sr Si Sr Sr Si Sr Sr Si Sr Sr Si Sr Sr Si Sr Sr Si Sr Sr Si Sr Sr Si Sr Sr Si Sr Sr Si Sr Sr Si Sr Sr Si Sr S Zr S S Zr S S Zr S S Zr S S Zr S S Zr S S Zr S S Zr S S Zr S S Zr S S Zr S S Zr S S Zr S S Zr S S Zr S S Zr S S Zr S S Zr S S Zr S S Zr S S Zr S S Zr S S Zr S S Zr S S Zr S S Zr S S Zr S S Zr S S Zr S S Zr S S Zr S S Zr S S Zr S S Zr S S Zr S S Zr S S Zr S S Zr S S Zr S S Zr S S Zr S S Zr S S Zr S S Zr S", "substrate_atoms": 90, "positions_from_the_learned_potential_A": [[-1.28, 11.82, 7.59], [-3.84, 10.17, 8.37], [-3.85, 15.15, 8.22], [-1.28, 9.25, 9.96], [-6.41, 6.07, 10.01], [-3.84, 12.1, 10.8], [-8.96, 8.0, 12.25], [-1.28, 10.14, 12.96], [-6.4, 5.27, 13.2], [-3.84, 10.91, 14.69], [-3.84, 14.13, 14.92], [-1.28, 8.25, 15.62], [-1.28, 12.29, 17.05], [-3.84, 10.09, 17.74], [-3.84, 14.95, 17.98], [-1.28, 9.32, 19.47], [-6.4, 6.1, 19.7], [-3.84, 11.98, 20.4], [-8.96, 7.94, 21.83], [-1.28, 10.14, 22.52], [-6.4, 5.27, 22.76], [-3.84, 10.91, 24.25], [-3.84, 14.13, 24.48], [-1.3, 8.17, 25.33], [-1.28, 12.04, 26.76], [-3.89, 10.06, 27.38], [-3.81, 14.97, 27.51], [-1.43, 9.09, 29.65], [-6.41, 5.98, 28.94], [-4.01, 12.35, 30.01], [-6.4, 11.82, 7.59], [1.28, 2.08, 8.37], [1.27, 7.06, 8.22], [-6.4, 9.25, 9.96], [3.83, 6.07, 10.01], [1.28, 4.01, 10.8], [1.28, 8.0, 12.25], [-6.4, 10.14, 12.96], [-6.4, 13.37, 13.2], [1.28, 2.82, 14.69], [1.28, 6.04, 14.92], [-6.4, 8.25, 15.62], [-6.4, 12.29, 17.05], [-8.96, 10.09, 17.74], [1.28, 6.86, 17.98], [-6.4, 9.32, 19.47], [3.84, 6.1, 19.7], [1.28, 3.89, 20.4], [1.28, 7.94, 21.83], [-6.4, 10.14, 22.52], [-6.4, 13.37, 22.76], [1.28, 2.82, 24.25], [1.28, 6.04, 24.48], [-6.4, 8.19, 25.3], [-6.4, 12.12, 26.63], [-8.95, 10.06, 27.36], [1.28, 7.02, 27.52], [-6.44, 9.07, 29.43], [3.83, 6.07, 28.81], [1.44, 4.19, 29.88], [-1.28, 3.73, 7.59], [1.28, 10.17, 8.37], [-3.85, 7.06, 8.22], [-1.28, 1.16, 9.96], [-1.29, 6.07, 10.01], [-3.84, 4.01, 10.8], [-3.84, 8.0, 12.25], [-1.28, 2.05, 12.96], [-1.28, 5.27, 13.2], [1.28, 10.91, 14.69], [-3.84, 6.04, 14.92], [3.84, 8.25, 15.62], [-1.28, 4.2, 17.05], [1.28, 10.09, 17.74], [-3.84, 6.86, 17.98], [-1.28, 1.23, 19.47], [-1.28, 6.1, 19.7], [-3.84, 3.89, 20.4], [-3.84, 7.94, 21.83], [-1.28, 2.05, 22.52], [-1.28, 5.27, 22.76], [1.28, 10.91, 24.25], [-3.84, 6.04, 24.48], [3.88, 8.18, 25.36], [-1.25, 3.97, 26.71], [1.29, 10.16, 27.45], [-3.86, 6.87, 27.47], [-1.25, 1.03, 29.71], [-1.23, 6.05, 28.84], [-3.71, 4.47, 30.07], [-7.01, 6.24, 52.89], [-8.22, 7.97, 51.42], [-3.85, 14.09, 49.95], [-6.93, 6.25, 47.01], [-8.15, 7.97, 45.54], [-3.78, 14.1, 44.07], [-6.93, 6.25, 41.04], [-8.15, 7.97, 39.57], [-3.78, 14.1, 38.1], [-6.85, 6.28, 35.21], [-8.05, 7.98, 33.74], [-3.66, 14.13, 32.26], [-1.42, 10.66, 52.89], [-2.63, 12.38, 51.42], [-3.38, 10.41, 49.95], [-1.34, 10.66, 47.01], [-2.56, 12.38, 45.54], [-3.31, 10.42, 44.07], [-1.34, 10.66, 41.04], [-2.56, 12.38, 39.57], [-3.31, 10.42, 38.1], [-1.28, 10.64, 35.21], [-2.47, 12.4, 33.81], [-3.19, 10.4, 32.14], [-4.21, 8.45, 52.89], [-5.42, 10.17, 51.42], [-6.18, 8.21, 49.95], [-4.14, 8.46, 47.01], [-5.35, 10.17, 45.54], [-6.11, 8.21, 44.07], [-4.14, 8.46, 41.04], [-5.35, 10.17, 39.57], [-6.11, 8.21, 38.1], [-4.06, 8.48, 35.19], [-5.26, 10.17, 33.72], [-6.0, 8.18, 32.23], [1.84, 9.19, 52.89], [0.63, 10.91, 51.42], [-0.13, 8.94, 49.95], [1.92, 9.19, 47.01], [0.7, 10.91, 45.54], [-0.05, 8.95, 44.07], [1.92, 9.19, 41.04], [0.7, 10.91, 39.57], [-0.05, 8.95, 38.1], [2.02, 9.22, 35.24], [0.78, 10.91, 33.81], [0.07, 8.96, 32.23], [-0.96, 6.98, 52.89], [-2.17, 8.7, 51.42], [-2.92, 6.74, 49.95], [-0.88, 6.99, 47.01], [-2.1, 8.7, 45.54], [-2.85, 6.74, 44.07], [-0.88, 6.99, 41.04], [-2.1, 8.7, 39.57], [-2.85, 6.74, 38.1], [-0.8, 7.0, 35.22], [-2.01, 8.67, 33.74], [-2.76, 6.73, 32.2], [-3.75, 4.77, 52.89], [-4.96, 6.5, 51.42], [-5.71, 4.53, 49.95], [-3.67, 4.78, 47.01], [-4.89, 6.5, 45.54], [-5.64, 4.54, 44.07], [-3.67, 4.78, 41.04], [-4.89, 6.5, 39.57], [-5.64, 4.54, 38.1], [-3.59, 4.78, 35.23], [-4.78, 6.5, 33.78], [-5.6, 4.52, 32.27], [-5.15, 15.81, 52.89], [-1.24, 1.35, 51.42], [3.13, 7.47, 49.95], [-5.07, 15.81, 47.01], [-1.16, 1.35, 45.54], [3.2, 7.48, 44.07], [-5.07, 15.81, 41.04], [-1.16, 1.35, 39.57], [3.2, 7.48, 38.1], [-4.98, 15.81, 35.2], [-1.06, 1.34, 33.77], [3.28, 7.48, 32.23], [2.3, 5.51, 52.89], [1.09, 7.23, 51.42], [0.34, 5.26, 49.95], [2.38, 5.52, 47.01], [1.16, 7.23, 45.54], [0.41, 5.27, 44.07], [2.38, 5.52, 41.04], [1.16, 7.23, 39.57], [0.41, 5.27, 38.1], [2.49, 5.51, 35.21], [1.28, 7.25, 33.81], [0.47, 5.33, 32.31], [-0.49, 3.3, 52.89], [-1.7, 5.03, 51.42], [-2.45, 3.06, 49.95], [-0.41, 3.31, 47.01], [-1.63, 5.03, 45.54], [-2.38, 3.07, 44.07], [-0.41, 3.31, 41.04], [-1.63, 5.03, 39.57], [-2.38, 3.07, 38.1], [-0.32, 3.31, 35.2], [-1.55, 5.05, 33.79], [-2.27, 3.03, 32.19], [-4.68, 12.13, 52.89], [-5.89, 13.85, 51.42], [-6.64, 11.88, 49.95], [-4.6, 12.14, 47.01], [-5.82, 13.85, 45.54], [-6.57, 11.89, 44.07], [-4.6, 12.14, 41.04], [-5.82, 13.85, 39.57], [-6.57, 11.89, 38.1], [-4.55, 12.12, 35.18], [-5.73, 13.87, 33.73], [-6.49, 11.88, 32.11], [-7.47, 9.92, 52.89], [1.56, 3.56, 51.42], [0.81, 1.59, 49.95], [-7.39, 9.93, 47.01], [1.63, 3.55, 45.54], [0.88, 1.59, 44.07], [-7.39, 9.93, 41.04], [1.63, 3.55, 39.57], [0.88, 1.59, 38.1], [-7.3, 9.94, 35.18], [1.72, 3.57, 33.76], [0.95, 1.63, 32.11]], "relaxed_positions_A": [[-1.28, 11.82, 7.59], [-3.84, 10.17, 8.37], [-3.85, 15.15, 8.22], [-1.28, 9.25, 9.96], [-6.41, 6.07, 10.01], [-3.84, 12.1, 10.8], [-8.96, 8.0, 12.25], [-1.28, 10.14, 12.96], [-6.4, 5.27, 13.2], [-3.84, 10.91, 14.69], [-3.84, 14.13, 14.92], [-1.28, 8.25, 15.62], [-1.28, 12.29, 17.05], [-3.84, 10.09, 17.74], [-3.84, 14.95, 17.98], [-1.28, 9.32, 19.47], [-6.4, 6.1, 19.7], [-3.84, 11.98, 20.4], [-8.96, 7.94, 21.83], [-1.28, 10.14, 22.52], [-6.4, 5.27, 22.76], [-3.84, 10.91, 24.25], [-3.84, 14.13, 24.48], [-1.32, 8.18, 25.26], [-1.31, 12.06, 26.71], [-3.92, 10.08, 27.4], [-3.82, 14.99, 27.48], [-1.48, 9.12, 29.68], [-6.42, 5.97, 28.97], [-4.04, 12.35, 30.01], [-6.4, 11.82, 7.59], [1.28, 2.08, 8.37], [1.27, 7.06, 8.22], [-6.4, 9.25, 9.96], [3.83, 6.07, 10.01], [1.28, 4.01, 10.8], [1.28, 8.0, 12.25], [-6.4, 10.14, 12.96], [-6.4, 13.37, 13.2], [1.28, 2.82, 14.69], [1.28, 6.04, 14.92], [-6.4, 8.25, 15.62], [-6.4, 12.29, 17.05], [-8.96, 10.09, 17.74], [1.28, 6.86, 17.98], [-6.4, 9.32, 19.47], [3.84, 6.1, 19.7], [1.28, 3.89, 20.4], [1.28, 7.94, 21.83], [-6.4, 10.14, 22.52], [-6.4, 13.37, 22.76], [1.28, 2.82, 24.25], [1.28, 6.04, 24.48], [-6.41, 8.22, 25.25], [-6.43, 12.16, 26.59], [-8.93, 10.08, 27.36], [1.27, 7.12, 27.51], [-6.47, 9.09, 29.46], [3.83, 6.12, 28.82], [1.45, 4.22, 29.83], [-1.28, 3.73, 7.59], [1.28, 10.17, 8.37], [-3.85, 7.06, 8.22], [-1.28, 1.16, 9.96], [-1.29, 6.07, 10.01], [-3.84, 4.01, 10.8], [-3.84, 8.0, 12.25], [-1.28, 2.05, 12.96], [-1.28, 5.27, 13.2], [1.28, 10.91, 14.69], [-3.84, 6.04, 14.92], [3.84, 8.25, 15.62], [-1.28, 4.2, 17.05], [1.28, 10.09, 17.74], [-3.84, 6.86, 17.98], [-1.28, 1.23, 19.47], [-1.28, 6.1, 19.7], [-3.84, 3.89, 20.4], [-3.84, 7.94, 21.83], [-1.28, 2.05, 22.52], [-1.28, 5.27, 22.76], [1.28, 10.91, 24.25], [-3.84, 6.04, 24.48], [3.89, 8.2, 25.3], [-1.23, 4.02, 26.67], [1.3, 10.24, 27.47], [-3.87, 6.89, 27.46], [-1.19, 1.06, 29.74], [-1.22, 6.08, 28.86], [-3.69, 4.5, 30.09], [-7.02, 6.23, 52.91], [-8.23, 7.96, 51.44], [-3.87, 14.08, 49.98], [-6.94, 6.24, 47.03], [-8.16, 7.96, 45.56], [-3.79, 14.09, 44.09], [-6.94, 6.24, 41.07], [-8.16, 7.96, 39.6], [-3.79, 14.09, 38.12], [-6.83, 6.27, 35.2], [-8.02, 7.96, 33.72], [-3.62, 14.13, 32.21], [-1.44, 10.65, 52.91], [-2.65, 12.37, 51.44], [-3.4, 10.4, 49.98], [-1.36, 10.65, 47.03], [-2.58, 12.37, 45.56], [-3.33, 10.41, 44.09], [-1.36, 10.65, 41.07], [-2.58, 12.37, 39.6], [-3.33, 10.41, 38.12], [-1.28, 10.62, 35.19], [-2.46, 12.39, 33.79], [-3.16, 10.4, 32.12], [-4.23, 8.44, 52.91], [-5.44, 10.16, 51.44], [-6.19, 8.2, 49.98], [-4.15, 8.45, 47.03], [-5.37, 10.16, 45.56], [-6.12, 8.2, 44.09], [-4.15, 8.45, 41.07], [-5.37, 10.16, 39.6], [-6.12, 8.2, 38.12], [-4.06, 8.47, 35.16], [-5.26, 10.14, 33.66], [-5.98, 8.16, 32.18], [1.82, 9.18, 52.91], [0.61, 10.9, 51.44], [-0.14, 8.93, 49.98], [1.9, 9.18, 47.03], [0.68, 10.9, 45.56], [-0.07, 8.94, 44.09], [1.9, 9.18, 41.07], [0.68, 10.9, 39.6], [-0.07, 8.94, 38.12], [2.03, 9.21, 35.21], [0.78, 10.88, 33.76], [0.09, 8.94, 32.2], [-0.97, 6.97, 52.91], [-2.18, 8.69, 51.44], [-2.93, 6.72, 49.98], [-0.89, 6.98, 47.03], [-2.11, 8.69, 45.56], [-2.86, 6.73, 44.09], [-0.89, 6.98, 41.07], [-2.11, 8.69, 39.6], [-2.86, 6.73, 38.12], [-0.78, 6.98, 35.21], [-1.99, 8.65, 33.72], [-2.72, 6.72, 32.15], [-3.76, 4.76, 52.91], [-4.97, 6.49, 51.44], [-5.73, 4.52, 49.98], [-3.69, 4.77, 47.03], [-4.9, 6.49, 45.56], [-5.66, 4.52, 44.09], [-3.69, 4.77, 41.07], [-4.9, 6.49, 39.6], [-5.66, 4.52, 38.12], [-3.59, 4.76, 35.19], [-4.76, 6.47, 33.72], [-5.59, 4.5, 32.23], [-5.16, 15.8, 52.91], [-1.25, 1.34, 51.44], [3.12, 7.46, 49.98], [-5.08, 15.8, 47.03], [-1.18, 1.34, 45.56], [3.19, 7.47, 44.09], [-5.08, 15.8, 41.07], [-1.18, 1.34, 39.6], [3.19, 7.47, 38.12], [-4.97, 15.79, 35.16], [-1.04, 1.31, 33.72], [3.29, 7.46, 32.18], [2.29, 5.5, 52.91], [1.08, 7.22, 51.44], [0.32, 5.25, 49.98], [2.37, 5.5, 47.03], [1.15, 7.22, 45.56], [0.4, 5.26, 44.09], [2.37, 5.5, 41.07], [1.15, 7.22, 39.6], [0.4, 5.26, 38.12], [2.51, 5.48, 35.16], [1.3, 7.24, 33.77], [0.48, 5.32, 32.26], [-0.51, 3.29, 52.91], [-1.72, 5.01, 51.44], [-2.47, 3.05, 49.98], [-0.43, 3.3, 47.03], [-1.65, 5.01, 45.56], [-2.4, 3.05, 44.09], [-0.43, 3.3, 41.07], [-1.65, 5.01, 39.6], [-2.4, 3.05, 38.12], [-0.31, 3.28, 35.17], [-1.53, 5.03, 33.76], [-2.26, 3.02, 32.16], [-4.7, 12.12, 52.91], [-5.91, 13.84, 51.44], [-6.66, 11.87, 49.98], [-4.62, 12.12, 47.03], [-5.84, 13.84, 45.56], [-6.59, 11.88, 44.09], [-4.62, 12.12, 41.07], [-5.84, 13.84, 39.6], [-6.59, 11.88, 38.12], [-4.55, 12.1, 35.14], [-5.7, 13.86, 33.67], [-6.47, 11.86, 32.04], [-7.49, 9.91, 52.91], [1.54, 3.54, 51.44], [0.79, 1.58, 49.98], [-7.41, 9.92, 47.03], [1.61, 3.54, 45.56], [0.86, 1.58, 44.09], [-7.41, 9.92, 41.07], [1.61, 3.54, 39.6], [0.86, 1.58, 38.12], [-7.3, 9.94, 35.14], [1.72, 3.56, 33.7], [0.98, 1.62, 32.07]], "largest_force_eV_per_A": 0.03}, "notes_on_the_results": {"warnings": ["The joined cell has next to no gap in r²SCAN, so the offsets depend on how the states there are filled."]}, "run_times": ["structure search with the learned potential PET-MAD and D3 (222 atoms): 300 s on 16 vCPUs (AMD EPYC).", "r²SCAN+rVV10 potentials and edges of a bulk crystal in our DFT code, 2 runs (3 to 12 atoms): 6 to 11 s each on 16 vCPUs (AMD EPYC, Intel Xeon).", "HSE06 band edges of a bulk crystal in our DFT code, 2 runs (3 to 12 atoms): 8 to 10 s each on 16 vCPUs (AMD EPYC).", "r²SCAN+rVV10 relaxation of a slab in our DFT code, 3 runs (90 to 222 atoms): 75 to 884 s each on 16 vCPUs (Intel Xeon).", "r²SCAN+rVV10 single point of a slab in our DFT code, 3 runs (90 to 222 atoms): 55 to 402 s each on 16 vCPUs (Intel Xeon)."]}